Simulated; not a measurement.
{"material": "Cmcm BaPd(010) on P-3c1 Mg₄Nb₂O₉(0001)", "family": "metals on semiconductors and insulators", "design": {"substrate": "Mg4Nb2O9", "film": "BaPd", "fit": 1}, "method": "One abrupt interface between two stoichiometric slabs in vacuum, at 0 K, with the film strained to the substrate. Indices are on the axes of each space group's standard setting. Each crystal was relaxed beforehand in r²SCAN+rVV10 in VASP. The learned potential PET-MAD ranked its faces and endings, and with D3 chose the arrangement, and but for magnetic metals and some other magnets set the film's thinning and inner displacements and each slab's far face, which DFT holds as they are. r²SCAN+rVV10 in our DFT code (PAW, 480 eV, dipole correction) relaxed up to 6 Å on each side of the interface, and the same atoms of each slab alone, for up to three pairs of endings. The values are those of the pair with the highest work of separation less the cost of its two cuts, which is the potential's less what the bare slabs gain in DFT. Band edges are those of the unstrained bulk crystals in HSE06, plus any spin–orbit shift from r²SCAN in VASP, lined up by the atoms' potentials in each slab's middle, and followed to the interface along any field there.", "check_against_measurements": {"summary": "The barriers were compared with published measurements on 249 pairs, whatever face was measured and with a pair's two barriers related by its measured gap, and were 0.45 eV off for electrons and 0.53 for holes (root mean square), with the largest misses on wide gaps. Their differences between two substrates under one metal beat predicting none, though for electrons only narrowly without the gaps of over 5 eV, but those between two metals on one substrate didn't: they were 0.44 eV off against 0.38, though 70% of those measured at 0.2 eV or more had the right sign. The works were compared with those of 62 pairs, mostly from liquid drops on ceramics or glass and then raised by 28% (the median by which the solid metals' calculated surface energies exceed their liquids' measured surface tensions), and were 0.76 J/m² too high on average, most of all on nitrides, SiC and diamond, and their differences were worse than predicting none (1.04 against 0.54 J/m²). The dipole is unchecked. Where two metals' barriers were calculated to differ by 0.65 eV or more, the measured difference was typically a third of that, so a ranking of metals is the calculation's, and may not hold in real contacts. The 25 electron barriers that were calculated at 0.6 eV or less, with 1.5 eV or more for holes, were 0.5 eV too low on average. About a fifth of the library was added after this comparison: most of its magnets, ordered alloys and semimetals, every crystal of over 24 atoms, and those with Pr, Nd or a noble gas. Eleven electron barriers with those metals, seven of them Cr's, were then 0.77 eV off, or 0.43 without Cr on BN, which was 2.2 eV too low. Three more were stopped unfinished.", "properties": {"electron barrier": {"bar": "missed, with an error in a change of substrate of 0.63 eV, against a bar of 0.40 and 1.31 for predicting no change", "least_change_taken_as_resolved": "0.65 eV"}, "hole barrier": {"bar": "missed, with an error in a change of substrate of 0.80 eV, against a bar of 0.40 and 1.71 for predicting no change", "least_change_taken_as_resolved": "0.8 eV"}}, "failed": {"a barrier's change between two metals on one substrate": "an error of 0.44 eV, against a bar of 0.40 and 0.38 for predicting no change", "work of separation": "an error in a change of 1.04 J/m², against a bar of 0.45 and 0.54 for predicting no change"}}, "known_limit": "Against measurements of liquid metals on crystals with a gap, this method's works of separation did worse than predicting no change. They are those of ideal, clean faces, and can be many times the measured ones, above all on diamond, SiC and nitrides.", "warnings": ["Only those faces of Mg₄Nb₂O₉ that have small cells were tried, so it may have one of lower energy.", "Nothing tests how far the two crystals would react in time, or whether this interface could be grown. Other faces, endings or oxygen contents can give very different values."], "caution": "Some of these results are doubtful; see the notes after them.", "substrate": {"formula": "Mg4Nb2O9", "space_group": "P-3c1", "lattice_lengths_A": [5.138, 5.138, 13.939], "face": "(0001)", "cells_in_the_ending": 1, "outer_planes_before_relaxing": "Mg, O₃ at 0.9 Å, Nb at 1.7 Å, Mg at 2.4 Å", "on_the_relaxed_bare_face": "each element's outermost atom lies at a depth of 0.0 Å for Mg, 0.4 Å for O and 1.2 Å for Nb", "hse06_gap_eV": 5.25, "r2scan_rvv10_gap_without_spin_orbit_coupling_eV": 4.14, "spin_orbit_coupling_included": true, "bare_ionisation_energy_eV": 7.24, "bare_electron_affinity_eV": 2.0}, "film": {"formula": "BaPd", "space_group": "Cmcm", "lattice_lengths_A": [4.395, 11.812, 4.611], "face": "(010)", "cells_in_the_ending": 1, "outer_planes_before_relaxing": "Ba, Pd at 0.8 Å, Pd at 2.5 Å", "on_the_relaxed_bare_face": "each element's outermost atom lies at a depth of 0.0 Å for Ba and 1.0 Å for Pd", "note": "The lattice lengths are the unstrained crystal's, and the bare levels the strained film's.", "bare_work_function_eV": 2.1}, "fit": "6 cells of BaPd(010) on 5 of Mg₄Nb₂O₉(0001), with [001] along [1-100], in 114.3 Å² and 273 atoms; the film is strained by −2.6% and −3.5% in the plane and +4.6% along its normal", "values": {"electron_barrier_eV": 0.32, "hole_barrier_eV": 4.93, "work_of_separation_J_per_m2": 1.24, "shortest_distance_across_A": 2.6, "interface_dipole_eV": -0.21}, "standard_errors": {"electron_barrier_eV": 0.2, "hole_barrier_eV": 0.2, "interface_dipole_eV": 0.2}, "definitions": {"electron_barrier_eV": "The substrate's conduction edge less the Fermi level.", "hole_barrier_eV": "The Fermi level less the substrate's valence edge.", "work_of_separation_J_per_m2": "The energy to part the interface into two relaxed slabs, with the film still strained.", "shortest_distance_across_A": "The shortest distance between an atom of the substrate and one of the film.", "interface_dipole_eV": "How far joining raises the film's levels against the substrate's, from where a common vacuum level puts them.", "standard_errors": "Rough allowances for tied endings, a field in a slab, charge in r²SCAN's bands or a semimetal's gap on the k-mesh. They aren't statistical, and leave out the method's own error."}, "search": ["the learned potential PET-MAD, with D3's dispersion, relaxed 32 placings, and has a work of separation of 1.45 J/m² for this one", "Mg₄Nb₂O₉ ends, before relaxing and in one cell of its face, in Mg, O₃ at 0.9 Å, Nb at 1.7 Å, Mg at 2.4 Å", "BaPd ends, before relaxing and in one cell of its face, in Ba, Pd at 0.8 Å, Pd at 2.5 Å"], "other_endings": [], "bonding": "shortest distance across 2.60 Å (Pd–Mg, the film's atom first); contacts within 1.17 times their covalent radii and 0.7 Å of both atoms' shortest: Pd–Mg 2.6 per nm² at 2.60–2.70 Å, Ba–O 12.2 per nm² at 2.69–3.26 Å, Ba–Mg 2.6 per nm² at 3.23–3.33 Å", "structure": {"cell_A": [[0.0, 8.899, 0.0], [-12.845, -4.449, 0.0], [0.0, 0.0, 44.8]], "symbols": "Mg O O O Nb Mg O O O Mg Nb O O O Mg Mg O O O Nb Mg O O O Mg Nb O O O Mg Mg O O O Nb Mg O O O Mg Nb O O O Mg Mg O O O Nb Mg O O O Mg Nb O O O Mg Mg O O O Nb Mg O O O Mg Nb O O O Mg Mg O O O Nb Mg O O O Mg Nb O O O Mg Mg O O O Nb Mg O O O Mg Nb O O O Mg Mg O O O Nb Mg O O O Mg Nb O O O Mg Mg O O O Nb Mg O O O Mg Nb O O O Mg Mg O O O Nb Mg O O O Mg Nb O O O Mg Mg O O O Nb Mg O O O Mg Nb O O O Mg Mg O O O Nb Mg O O O Mg Nb O O O Mg Mg O O O Nb Mg O O O Mg Nb O O O Mg Mg O O O Nb Mg O O O Mg Nb O O O Mg Mg O O O Nb Mg O O O Mg Nb O O O Mg Ba Pd Pd Ba Ba Pd Pd Ba Ba Pd Pd Ba Ba Pd Pd Ba Ba Pd Pd Ba Ba Pd Pd Ba Ba Pd Pd Ba Ba Pd Pd Ba Ba Pd Pd Ba Ba Pd Pd Ba Ba Pd Pd Ba Ba Pd Pd Ba", "substrate_atoms": 225, "positions_from_the_learned_potential_A": [[-10.28, 2.96, 6.85], [-6.09, 1.39, 7.19], [-8.6, 0.13, 7.2], [-8.43, 2.92, 7.2], [-10.28, -0.0, 8.01], [-7.71, 1.48, 8.58], [-12.09, 3.15, 9.51], [-9.53, 1.3, 9.51], [-6.64, -0.01, 9.51], [-10.28, 2.97, 10.37], [-10.28, -0.0, 11.02], [-8.68, 3.03, 11.83], [-11.13, 4.32, 11.83], [-11.02, 1.55, 11.83], [-7.71, 1.48, 12.78], [-10.28, 2.97, 13.23], [-9.31, 1.42, 14.18], [-6.85, 0.13, 14.18], [-6.96, 2.9, 14.18], [-10.28, -0.0, 14.98], [-7.71, 1.48, 15.67], [-11.02, 1.29, 16.49], [-8.45, 3.16, 16.49], [-8.78, -0.0, 16.49], [-10.28, 2.97, 17.31], [-10.28, -0.0, 18.0], [-11.88, 3.03, 18.8], [-9.42, 4.32, 18.8], [-9.53, 1.55, 18.8], [-7.71, 1.48, 19.75], [-10.28, 2.97, 20.2], [-6.11, 1.42, 21.15], [-8.56, 0.13, 21.15], [-8.45, 2.9, 21.15], [-10.28, -0.03, 21.96], [-7.71, 1.5, 22.42], [-12.13, 3.18, 23.49], [-9.4, 1.35, 23.61], [-6.68, 0.12, 23.55], [-10.3, 3.0, 24.43], [-10.31, -0.01, 25.04], [-8.59, 3.1, 25.84], [-11.11, 4.36, 25.85], [-11.12, 1.45, 25.92], [-7.75, 1.52, 24.99], [-5.14, 2.96, 6.85], [-0.95, 1.39, 7.19], [-3.46, 0.13, 7.2], [-3.3, 2.92, 7.2], [-5.14, -0.0, 8.01], [-2.57, 1.48, 8.58], [-6.95, 3.15, 9.51], [-4.39, 1.3, 9.51], [-1.51, -0.01, 9.51], [-5.14, 2.97, 10.37], [-5.14, -0.0, 11.02], [-3.54, 3.03, 11.83], [-5.99, 4.32, 11.83], [-5.88, 1.55, 11.83], [-2.57, 1.48, 12.78], [-5.14, 2.97, 13.23], [-4.17, 1.42, 14.18], [-1.72, 0.13, 14.18], [-1.82, 2.9, 14.18], [-5.14, -0.0, 14.98], [-2.57, 1.48, 15.67], [-5.88, 1.29, 16.49], [-3.31, 3.16, 16.49], [-3.65, 0.0, 16.49], [-5.14, 2.97, 17.31], [-5.14, -0.0, 18.0], [-6.74, 3.03, 18.8], [-4.28, 4.32, 18.8], [-4.39, 1.55, 18.8], [-2.57, 1.48, 19.75], [-5.14, 2.97, 20.2], [-0.97, 1.42, 21.15], [-3.42, 0.13, 21.15], [-3.32, 2.9, 21.15], [-5.13, -0.01, 21.97], [-2.56, 1.49, 22.41], [-7.0, 3.03, 23.55], [-4.26, 1.32, 23.56], [-1.58, 0.11, 23.55], [-5.14, 2.99, 24.42], [-5.13, -0.02, 25.05], [-3.48, 3.07, 25.76], [-6.02, 4.35, 25.77], [-5.97, 1.47, 25.82], [-2.56, 1.52, 24.94], [-7.71, -1.49, 6.85], [-3.52, 5.84, 7.19], [-6.03, 4.58, 7.2], [-5.87, -1.52, 7.2], [-7.71, 4.45, 8.01], [-5.14, 5.93, 8.58], [-9.52, -1.3, 9.51], [-6.96, 5.75, 9.51], [-4.07, 4.44, 9.51], [-7.71, -1.48, 10.37], [-7.71, 4.45, 11.02], [-6.11, -1.42, 11.83], [-8.56, -0.13, 11.83], [-8.45, -2.9, 11.83], [-5.14, 5.93, 12.78], [-7.71, -1.48, 13.23], [-6.74, 5.87, 14.18], [-4.28, 4.58, 14.18], [-4.39, 7.35, 14.18], [-7.71, 4.45, 14.98], [-5.14, 5.93, 15.67], [-8.45, 5.74, 16.49], [-5.88, -1.29, 16.49], [-6.22, 4.45, 16.49], [-7.71, -1.48, 17.31], [-7.71, 4.45, 18.0], [-9.31, -1.42, 18.8], [-6.85, -0.13, 18.8], [-6.96, 6.0, 18.8], [-5.14, 5.93, 19.75], [-7.71, -1.48, 20.2], [-3.54, 5.87, 21.15], [-5.99, 4.58, 21.15], [-5.88, -1.55, 21.15], [-7.72, 4.46, 21.93], [-5.13, 5.93, 22.62], [-9.54, -1.27, 23.46], [-6.95, 5.74, 23.43], [-4.06, 4.46, 23.45], [-7.72, -1.47, 24.34], [-7.71, 4.52, 24.94], [-5.99, -1.47, 25.85], [-8.57, -0.08, 25.77], [-8.39, -2.83, 25.72], [-5.07, 5.84, 26.6], [-0.0, 2.96, 6.85], [-8.66, 5.84, 7.19], [-11.17, 4.58, 7.2], [-11.0, -1.52, 7.2], [-0.0, 8.9, 8.01], [-10.28, -2.97, 8.58], [-1.81, 3.15, 9.51], [-12.1, -3.14, 9.51], [-9.21, 4.44, 9.51], [-0.0, 2.97, 10.37], [-12.84, 4.45, 11.02], [-11.24, -1.42, 11.83], [-0.85, 4.32, 11.83], [-0.75, 1.55, 11.83], [-10.28, -2.97, 12.78], [-0.0, 2.97, 13.23], [-11.88, -3.03, 14.18], [-9.42, 4.58, 14.18], [-9.53, -1.55, 14.18], [0.0, 0.0, 14.98], [-10.28, -2.97, 15.67], [-0.75, 1.29, 16.49], [-11.02, -1.29, 16.49], [-11.35, 4.45, 16.49], [-0.0, 2.97, 17.31], [0.0, 0.0, 18.0], [-1.6, 3.03, 18.8], [-11.99, -0.13, 18.8], [-12.1, -2.9, 18.8], [-10.28, -2.97, 19.75], [-0.0, 2.97, 20.2], [-8.68, 5.87, 21.15], [-11.13, 4.58, 21.15], [-11.02, -1.55, 21.15], [-12.83, 4.45, 21.96], [-10.28, -2.96, 22.65], [-1.86, 3.04, 23.51], [-12.09, -3.15, 23.48], [-9.19, 4.45, 23.46], [-12.84, -1.48, 24.41], [-12.8, -4.41, 25.02], [-11.13, -1.46, 25.89], [-0.92, 4.3, 25.74], [-0.78, 1.53, 25.76], [-10.09, -3.02, 26.56], [-2.57, 7.41, 6.85], [-11.23, 1.39, 7.19], [-0.89, 4.58, 7.2], [-0.73, 7.37, 7.2], [-2.57, 4.45, 8.01], [-0.0, 5.93, 8.58], [-4.38, -1.3, 9.51], [-1.83, 5.75, 9.51], [-11.78, -0.01, 9.51], [-2.57, 7.42, 10.37], [-2.57, 4.45, 11.02], [-0.97, 7.48, 11.83], [-3.42, -0.13, 11.83], [-3.32, 6.0, 11.83], [-0.0, 5.93, 12.78], [-2.57, 7.42, 13.23], [-1.6, 5.87, 14.18], [-11.99, 0.13, 14.18], [-12.1, 2.9, 14.18], [-2.57, 4.45, 14.98], [-0.0, 5.93, 15.67], [-3.31, 5.74, 16.49], [-0.75, 7.61, 16.49], [-1.08, 4.45, 16.49], [-2.57, 7.42, 17.31], [-2.57, 4.45, 18.0], [-4.17, -1.42, 18.8], [-1.72, -0.13, 18.8], [-1.82, 6.0, 18.8], [-0.0, 5.93, 19.75], [-2.57, 7.42, 20.2], [-11.24, 1.42, 21.15], [-0.85, 4.58, 21.15], [-0.75, 7.35, 21.15], [-2.57, 4.46, 21.92], [-12.83, 1.49, 22.62], [-4.43, -1.28, 23.47], [-1.82, 5.74, 23.44], [-11.73, 0.03, 23.5], [-2.55, 7.44, 24.37], [-2.6, 4.52, 24.92], [-0.91, 7.54, 25.84], [-3.41, -0.06, 25.76], [-3.28, 6.02, 25.82], [-0.18, 5.87, 26.53], [-0.56, 1.17, 37.95], [-11.27, -1.05, 36.98], [-11.26, -3.28, 35.36], [-0.57, 3.39, 34.5], [-11.27, -3.29, 31.83], [-0.63, 3.5, 31.08], [-0.51, 1.15, 29.59], [-2.64, 3.33, 28.34], [-0.56, 5.62, 37.95], [-11.27, 3.4, 36.98], [-11.26, 1.17, 35.36], [-0.57, 7.84, 34.5], [-11.29, 1.21, 31.92], [-0.55, 7.77, 31.04], [-0.55, 5.71, 29.23], [-2.62, 7.93, 28.16], [-4.85, 1.17, 37.95], [-2.71, 3.4, 36.98], [-2.7, 1.17, 35.36], [-4.85, 3.39, 34.5], [-2.72, 1.14, 31.79], [-4.82, 3.44, 30.94], [-4.83, 1.13, 29.49], [-6.88, 3.19, 28.2], [-4.85, 5.62, 37.95], [-2.71, 7.85, 36.98], [-2.7, 5.62, 35.36], [-4.85, -1.06, 34.5], [-2.76, 5.66, 31.74], [-4.87, -1.13, 30.91], [-4.93, 5.61, 29.21], [-7.31, -0.97, 28.17], [-9.13, 1.17, 37.95], [-6.99, 3.4, 36.98], [-6.98, 1.17, 35.36], [-9.13, 3.39, 34.5], [-6.92, 1.16, 31.83], [-9.06, 3.54, 31.0], [-9.1, 1.17, 29.72], [-11.04, 3.24, 28.38], [-9.13, 5.62, 37.95], [-6.99, -1.05, 36.98], [-6.98, 5.62, 35.36], [-9.13, -1.06, 34.5], [-6.97, 5.63, 31.69], [-9.16, -1.16, 31.08], [-9.4, -3.22, 29.18], [-11.44, -0.92, 28.62]], "relaxed_positions_A": [[-10.28, 2.96, 6.85], [-6.09, 1.39, 7.19], [-8.6, 0.13, 7.2], [-8.43, 2.92, 7.2], [-10.28, -0.0, 8.01], [-7.71, 1.48, 8.58], [-12.09, 3.15, 9.51], [-9.53, 1.3, 9.51], [-6.64, -0.01, 9.51], [-10.28, 2.97, 10.37], [-10.28, -0.0, 11.02], [-8.68, 3.03, 11.83], [-11.13, 4.32, 11.83], [-11.02, 1.55, 11.83], [-7.71, 1.48, 12.78], [-10.28, 2.97, 13.23], [-9.31, 1.42, 14.18], [-6.85, 0.13, 14.18], [-6.96, 2.9, 14.18], [-10.28, 0.0, 14.98], [-7.71, 1.48, 15.67], [-11.02, 1.29, 16.49], [-8.45, 3.16, 16.49], [-8.78, 0.0, 16.49], [-10.28, 2.97, 17.31], [-10.28, 0.0, 18.0], [-11.88, 3.03, 18.8], [-9.42, 4.32, 18.8], [-9.53, 1.55, 18.8], [-7.71, 1.48, 19.75], [-10.28, 2.97, 20.2], [-6.11, 1.42, 21.15], [-8.56, 0.13, 21.15], [-8.45, 2.9, 21.15], [-10.28, -0.03, 21.99], [-7.71, 1.49, 22.42], [-12.12, 3.17, 23.49], [-9.41, 1.35, 23.6], [-6.7, 0.11, 23.55], [-10.3, 3.0, 24.46], [-10.33, -0.0, 25.05], [-8.61, 3.1, 25.81], [-11.11, 4.37, 25.85], [-11.13, 1.46, 25.91], [-7.75, 1.52, 24.99], [-5.14, 2.96, 6.85], [-0.95, 1.39, 7.19], [-3.46, 0.13, 7.2], [-3.3, 2.92, 7.2], [-5.14, -0.0, 8.01], [-2.57, 1.48, 8.58], [-6.95, 3.15, 9.51], [-4.39, 1.3, 9.51], [-1.51, -0.01, 9.51], [-5.14, 2.97, 10.37], [-5.14, -0.0, 11.02], [-3.54, 3.03, 11.83], [-5.99, 4.32, 11.83], [-5.88, 1.55, 11.83], [-2.57, 1.48, 12.78], [-5.14, 2.97, 13.23], [-4.17, 1.42, 14.18], [-1.72, 0.13, 14.18], [-1.82, 2.9, 14.18], [-5.14, 0.0, 14.98], [-2.57, 1.48, 15.67], [-5.88, 1.29, 16.49], [-3.31, 3.16, 16.49], [-3.65, 0.0, 16.49], [-5.14, 2.97, 17.31], [-5.14, 0.0, 18.0], [-6.74, 3.03, 18.8], [-4.28, 4.32, 18.8], [-4.39, 1.55, 18.8], [-2.57, 1.48, 19.75], [-5.14, 2.97, 20.2], [-0.97, 1.42, 21.15], [-3.42, 0.13, 21.15], [-3.32, 2.9, 21.15], [-5.13, -0.01, 22.0], [-2.56, 1.49, 22.41], [-6.99, 3.03, 23.54], [-4.26, 1.33, 23.55], [-1.58, 0.1, 23.53], [-5.14, 2.99, 24.44], [-5.14, -0.02, 25.04], [-3.49, 3.07, 25.74], [-6.02, 4.36, 25.76], [-5.97, 1.48, 25.8], [-2.57, 1.52, 24.95], [-7.71, -1.49, 6.85], [-3.52, 5.84, 7.19], [-6.03, 4.58, 7.2], [-5.87, -1.52, 7.2], [-7.71, 4.45, 8.01], [-5.14, 5.93, 8.58], [-9.52, -1.3, 9.51], [-6.96, 5.75, 9.51], [-4.07, 4.44, 9.51], [-7.71, -1.48, 10.37], [-7.71, 4.45, 11.02], [-6.11, -1.42, 11.83], [-8.56, -0.13, 11.83], [-8.45, -2.9, 11.83], [-5.14, 5.93, 12.78], [-7.71, -1.48, 13.23], [-6.74, 5.87, 14.18], [-4.28, 4.58, 14.18], [-4.39, 7.35, 14.18], [-7.71, 4.45, 14.98], [-5.14, 5.93, 15.67], [-8.45, 5.74, 16.49], [-5.88, -1.29, 16.49], [-6.22, 4.45, 16.49], [-7.71, -1.48, 17.31], [-7.71, 4.45, 18.0], [-9.31, -1.42, 18.8], [-6.85, -0.13, 18.8], [-6.96, 6.0, 18.8], [-5.14, 5.93, 19.75], [-7.71, -1.48, 20.2], [-3.54, 5.87, 21.15], [-5.99, 4.58, 21.15], [-5.88, -1.55, 21.15], [-7.72, 4.47, 21.96], [-5.14, 5.93, 22.62], [-9.53, -1.28, 23.46], [-6.95, 5.75, 23.42], [-4.08, 4.45, 23.44], [-7.72, -1.47, 24.37], [-7.71, 4.52, 24.94], [-6.0, -1.47, 25.82], [-8.59, -0.08, 25.77], [-8.39, -2.85, 25.72], [-5.07, 5.83, 26.63], [-0.0, 2.96, 6.85], [-8.66, 5.84, 7.19], [-11.17, 4.58, 7.2], [-11.0, -1.52, 7.2], [-0.0, 8.9, 8.01], [-10.28, -2.97, 8.58], [-1.81, 3.15, 9.51], [-12.1, -3.14, 9.51], [-9.21, 4.44, 9.51], [-0.0, 2.97, 10.37], [-12.84, 4.45, 11.02], [-11.24, -1.42, 11.83], [-0.85, 4.32, 11.83], [-0.75, 1.55, 11.83], [-10.28, -2.97, 12.78], [0.0, 2.97, 13.23], [-11.88, -3.03, 14.18], [-9.42, 4.58, 14.18], [-9.53, -1.55, 14.18], [0.0, 0.0, 14.98], [-10.28, -2.97, 15.67], [-0.75, 1.29, 16.49], [-11.02, -1.29, 16.49], [-11.35, 4.45, 16.49], [0.0, 2.97, 17.31], [0.0, 0.0, 18.0], [-1.6, 3.03, 18.8], [-11.99, -0.13, 18.8], [-12.1, -2.9, 18.8], [-10.28, -2.97, 19.75], [0.0, 2.97, 20.2], [-8.68, 5.87, 21.15], [-11.13, 4.58, 21.15], [-11.02, -1.55, 21.15], [-12.83, 4.45, 21.99], [-10.28, -2.97, 22.66], [-1.85, 3.04, 23.51], [-12.09, -3.14, 23.48], [-9.21, 4.44, 23.45], [-12.83, -1.48, 24.44], [-12.8, -4.42, 25.03], [-11.13, -1.47, 25.89], [-0.92, 4.3, 25.72], [-0.78, 1.52, 25.75], [-10.08, -3.03, 26.62], [-2.57, 7.41, 6.85], [-11.23, 1.39, 7.19], [-0.89, 4.58, 7.2], [-0.73, 7.37, 7.2], [-2.57, 4.45, 8.01], [-0.0, 5.93, 8.58], [-4.38, -1.3, 9.51], [-1.83, 5.75, 9.51], [-11.78, -0.01, 9.51], [-2.57, 7.42, 10.37], [-2.57, 4.45, 11.02], [-0.97, 7.48, 11.83], [-3.42, -0.13, 11.83], [-3.32, 6.0, 11.83], [0.0, 5.93, 12.78], [-2.57, 7.42, 13.23], [-1.6, 5.87, 14.18], [-11.99, 0.13, 14.18], [-12.1, 2.9, 14.18], [-2.57, 4.45, 14.98], [0.0, 5.93, 15.67], [-3.31, 5.74, 16.49], [-0.75, 7.61, 16.49], [-1.08, 4.45, 16.49], [-2.57, 7.42, 17.31], [-2.57, 4.45, 18.0], [-4.17, -1.42, 18.8], [-1.72, -0.13, 18.8], [-1.82, 6.0, 18.8], [0.0, 5.93, 19.75], [-2.57, 7.42, 20.2], [-11.24, 1.42, 21.15], [-0.85, 4.58, 21.15], [-0.75, 7.35, 21.15], [-2.57, 4.46, 21.95], [-12.83, 1.49, 22.63], [-4.43, -1.29, 23.47], [-1.82, 5.76, 23.44], [-11.75, 0.03, 23.5], [-2.55, 7.43, 24.4], [-2.59, 4.52, 24.92], [-0.92, 7.52, 25.8], [-3.42, -0.05, 25.76], [-3.28, 6.01, 25.82], [-0.21, 5.87, 26.58], [-0.56, 1.17, 37.99], [-11.26, -1.06, 37.02], [-11.26, -3.28, 35.39], [-0.56, 3.39, 34.54], [-11.28, -3.32, 31.89], [-0.61, 3.47, 31.11], [-0.48, 1.14, 29.58], [-2.6, 3.3, 28.32], [-0.56, 5.62, 37.99], [-11.26, 3.39, 37.02], [-11.26, 1.17, 35.39], [-0.56, 7.84, 34.54], [-11.26, 1.2, 31.96], [-0.52, 7.77, 31.06], [-0.58, 5.72, 29.25], [-2.63, 7.95, 28.18], [-4.84, 1.17, 37.99], [-2.7, 3.39, 37.02], [-2.69, 1.17, 35.39], [-4.84, 3.39, 34.54], [-2.7, 1.14, 31.83], [-4.81, 3.43, 30.94], [-4.83, 1.12, 29.51], [-6.87, 3.17, 28.19], [-4.84, 5.62, 37.99], [-2.7, 7.84, 37.02], [-2.69, 5.62, 35.39], [-4.84, -1.06, 34.54], [-2.74, 5.65, 31.77], [-4.87, -1.14, 30.94], [-4.91, 5.63, 29.21], [-7.31, -0.98, 28.17], [-9.12, 1.17, 37.99], [-6.98, 3.39, 37.02], [-6.97, 1.17, 35.39], [-9.12, 3.39, 34.54], [-6.93, 1.15, 31.87], [-9.07, 3.5, 31.03], [-9.09, 1.14, 29.7], [-11.01, 3.2, 28.38], [-9.12, 5.62, 37.99], [-6.98, -1.06, 37.02], [-6.97, 5.62, 35.39], [-9.12, -1.06, 34.54], [-6.98, 5.61, 31.71], [-9.18, -1.16, 31.12], [-9.35, -3.24, 29.21], [-11.45, -0.92, 28.65]], "largest_force_eV_per_A": 0.049}, "notes_on_the_results": {"warnings": ["The Fermi level has reached r²SCAN's own conduction band, whose carriers hold it back, so the barriers are less sure. The edges are read just behind the relaxed atoms.", "The joined cell has rearranged, moving an atom of Mg in Mg₄Nb₂O₉ by 1.8 Å, and another search could end elsewhere.", "Alone, the slab of Mg₄Nb₂O₉ has rearranged, moving an atom of Mg by 1.6 Å, much as in the joined cell. Its bare levels are that slab's, and the work is measured against it."]}, "run_times": ["structure search with the learned potential PET-MAD and D3 (273 atoms): 610 s on 16 vCPUs (AMD EPYC).", "r²SCAN+rVV10 potentials and edges of a bulk crystal in our DFT code (30 atoms): 8 s on 16 vCPUs (AMD EPYC).", "HSE06 band edges of a bulk crystal in our DFT code (30 atoms): 11 s on 60 vCPUs (AMD EPYC).", "r²SCAN+rVV10 relaxation of a slab in our DFT code, 2 runs (48 to 273 atoms): 104 to 8,049 s each on 16 vCPUs (Intel Xeon).", "r²SCAN+rVV10 single point of a slab in our DFT code (273 atoms): 2,799 s on 60 vCPUs (AMD EPYC).", "r²SCAN+rVV10 relaxation of a slab in our DFT code (225 atoms): 473 s on 16 vCPUs (Intel Xeon).", "r²SCAN+rVV10 single point of a slab in our DFT code (225 atoms): 892 s on 16 vCPUs (Intel Xeon).", "r²SCAN+rVV10 single point of a slab in our DFT code (48 atoms): 449 s on 16 vCPUs (AMD EPYC)."]}